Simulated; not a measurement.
{"formula": "CaMo13P9", "space_group": "P-6m2", "property": "Bader charges", "method": {"name": "r²SCAN, with Bader's analysis of the density", "program": "our DFT code", "known_error": "In our tests on over 100 crystals, our DFT code's and VASP's mean charges of an element differed by 0.01 e in the median, and by about 0.3 e at most, in perchlorates, where our DFT code's match a calculation with all the electrons."}, "notes": ["Sites are numbered by element in the order of the structure's list, and are given only where an element's atoms differ by 0.05 e or more.", "A Bader charge is not an oxidation state: in a salt it's usually smaller, and in an alloy it also counts how the atoms share the space.", "Our own script averages the atoms' charges, and gives any maximum of the density on a bond between two like atoms of a non-metal or metalloid to those atoms.", "Electrons between the atoms, as in an electride, count as an atom's unless the density has a maximum there."], "values": {"mean_charges_e": {"Ca": 1.31, "Mo": 0.63, "P": -1.05}, "charges_of_unlike_sites_e": {"Mo1": 0.74, "Mo2": 0.64, "Mo3": 0.44, "Mo4": 0.7, "P1": -1.03, "P2": -1.16, "P3": -0.96}, "mean_basin_volumes_Å3": {"Ca": 11.7, "Mo": 14.2, "P": 15.6}}, "structure": {"cell": {"a": 10.844, "c": 3.308}, "sites": [["Ca", "1a", 0, 0, 0], ["Mo", "1c", "1/3", "2/3", 0], ["Mo", "3k", 0.5737, 0.4263, 0.5], ["Mo", "3k", 0.8566, 0.1434, 0.5], ["Mo", "6l", 0.0546, 0.3843, 0], ["P", "3j", 0.7679, 0.2321, 0], ["P", "3k", 0.1259, 0.8741, 0.5], ["P", "3k", 0.4301, 0.5699, 0.5]], "relaxed_in": "r²SCAN", "starting_structure": "a guess, made by putting other elements into another crystal's structure, and relaxing or resizing it with learned potentials"}, "ground_state": {"method": "r²SCAN", "program": "our DFT code", "energy_above_hull_meV_per_atom": 20, "magnetic_order": "none"}, "run_times": {"this_property": ["Our DFT code, r²SCAN single point with Bader charges (23 atoms, 375 k-points): 31 s on 16 vCPUs (AMD EPYC)."]}}